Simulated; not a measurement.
{"series": "Ordered monolayers: R = pentafluorophenyl; bare monoclinic HfO₂(001); 1.90 molecules per nm²", "what_changes": "the head", "about": "These values are gathered from the members' own records, and the series may have further members that aren't given here. A pair of members is compared in the methods that have both. The methods disagree on it if two put it in opposite orders, each by more than any stated margin, and it's otherwise too close to tell if one is within that margin. Signs are counted likewise. A percentage is null where the mean size is within the margin. Agreement between methods doesn't show that they're right.", "quantities": [{"quantity": "the energy of the equation, per molecule, in eV", "methods_and_checks": ["Plane-wave PAW DFT in VASP 6.6.1, at 0 K with no vibrations. rev-vdW-DF2 relaxed the structures, and r²SCAN+rVV10, optB88-vdW and BEEF-vdW are single points on those. These calculations missed our marks against measured monolayers, as their changes of work function are off by 69 to 87%, mostly too negative, and their energies are unchecked. A second, harder search of 55 random layers found a packing over 0.1 eV lower for 3 of them, by up to 0.3 eV (16%). It moved their changes of work function, which depend strongly on the packing, by about 0.14 eV (12%) on average, and by up to 1.6 eV."], "members": [{"member": "R–COOH → RCOO* + H*", "rev-vdW-DF2": -3.0, "r²SCAN+rVV10": -3.4, "optB88-vdW": -3.3, "BEEF-vdW": -2.46}, {"member": "R–PO(OH)₂ → RPO₃H* + H*", "note": "Protons moved as it relaxed. In each cell the molecules have given 2 to the face, where by the equation they give 1. The values are of the relaxed structure. One of the face's O has moved by 1.8 Å under the layer, and the values include that change of the face.", "rev-vdW-DF2": -4.5, "r²SCAN+rVV10": -5.06, "optB88-vdW": -4.79, "BEEF-vdW": -3.69}, {"member": "R–SH → RS* + H*", "rev-vdW-DF2": -2.03, "r²SCAN+rVV10": -2.36, "optB88-vdW": -2.26, "BEEF-vdW": -1.66}], "agreement": {"margin": 0.1, "all methods": {"on_each_member's_sign": {"agree": 3, "disagree": 0}, "on_each_pair's_order": {"agree": 3, "disagree": 0}}, "r²SCAN+rVV10 against rev-vdW-DF2": {"on_each_member's_sign": {"agree": 3, "disagree": 0}, "on_each_pair's_order": {"agree": 3, "disagree": 0}, "mean_difference": -0.43, "mean_absolute_difference_as_percent_of_the_mean_size": 13.5, "mean_absolute_difference_in_changes_between_members_as_percent_of_their_mean_size": 9.3}, "optB88-vdW against rev-vdW-DF2": {"on_each_member's_sign": {"agree": 3, "disagree": 0}, "on_each_pair's_order": {"agree": 3, "disagree": 0}, "mean_difference": -0.273, "mean_absolute_difference_as_percent_of_the_mean_size": 8.6, "mean_absolute_difference_in_changes_between_members_as_percent_of_their_mean_size": 2.8}, "BEEF-vdW against rev-vdW-DF2": {"on_each_member's_sign": {"agree": 3, "disagree": 0}, "on_each_pair's_order": {"agree": 3, "disagree": 0}, "mean_difference": 0.573, "mean_absolute_difference_as_percent_of_the_mean_size": 18.0, "mean_absolute_difference_in_changes_between_members_as_percent_of_their_mean_size": 17.8}}}, {"quantity": "the change of work function, in eV", "methods_and_checks": ["Plane-wave PAW DFT in VASP 6.6.1, at 0 K with no vibrations. rev-vdW-DF2 relaxed the structures, and r²SCAN+rVV10, optB88-vdW and BEEF-vdW are single points on those. These calculations missed our marks against measured monolayers, as their changes of work function are off by 69 to 87%, mostly too negative, and their energies are unchecked. A second, harder search of 55 random layers found a packing over 0.1 eV lower for 3 of them, by up to 0.3 eV (16%). It moved their changes of work function, which depend strongly on the packing, by about 0.14 eV (12%) on average, and by up to 1.6 eV."], "members": [{"member": "R–COOH → RCOO* + H*", "rev-vdW-DF2": -0.96, "r²SCAN+rVV10": -0.98, "optB88-vdW": -0.96, "BEEF-vdW": -0.91}, {"member": "R–PO(OH)₂ → RPO₃H* + H*", "note": "Protons moved as it relaxed. In each cell the molecules have given 2 to the face, where by the equation they give 1. The values are of the relaxed structure. One of the face's O has moved by 1.8 Å under the layer, and the values include that change of the face.", "rev-vdW-DF2": -1.22, "r²SCAN+rVV10": -1.24, "optB88-vdW": -1.21, "BEEF-vdW": -1.14}, {"member": "R–SH → RS* + H*", "rev-vdW-DF2": 0.43, "r²SCAN+rVV10": 0.46, "optB88-vdW": 0.44, "BEEF-vdW": 0.49}], "agreement": {"margin": 0.3, "all methods": {"on_each_member's_sign": {"agree": 3, "disagree": 0}, "on_each_pair's_order": {"agree": 2, "disagree": 0, "too_close_to_tell": 1}}, "r²SCAN+rVV10 against rev-vdW-DF2": {"on_each_member's_sign": {"agree": 3, "disagree": 0}, "on_each_pair's_order": {"agree": 2, "disagree": 0, "too_close_to_tell": 1}, "mean_difference": -0.00333, "mean_absolute_difference_as_percent_of_the_mean_size": 2.7, "mean_absolute_difference_in_changes_between_members_as_percent_of_their_mean_size": 3.0}, "optB88-vdW against rev-vdW-DF2": {"on_each_member's_sign": {"agree": 3, "disagree": 0}, "on_each_pair's_order": {"agree": 2, "disagree": 0, "too_close_to_tell": 1}, "mean_difference": 0.00667, "mean_absolute_difference_as_percent_of_the_mean_size": 0.8, "mean_absolute_difference_in_changes_between_members_as_percent_of_their_mean_size": 0.6}, "BEEF-vdW against rev-vdW-DF2": {"on_each_member's_sign": {"agree": 3, "disagree": 0}, "on_each_pair's_order": {"agree": 2, "disagree": 0, "too_close_to_tell": 1}, "mean_difference": 0.0633, "mean_absolute_difference_as_percent_of_the_mean_size": 7.3, "mean_absolute_difference_in_changes_between_members_as_percent_of_their_mean_size": 1.8}}}]}